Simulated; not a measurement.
{"series": "Thermal ALD on hexagonal MoSi₂(10-11) with SiH3N(CH3)2", "what_changes": "the metal's precursor", "about": "These values are gathered from the members' own records, and the series may have further members that aren't given here. A pair of members is compared in the methods that have both. The methods disagree on it if two put it in opposite orders, each by more than any stated margin, and it's otherwise too close to tell if one is within that margin. Signs are counted likewise. A percentage is null where the mean size is within the margin. Agreement between methods doesn't show that they're right.", "quantities": [{"quantity": "the lowest temperature at which the film grows, limited or not, in K", "methods_and_checks": ["Our own mean-field simulations of thermal ALD on one face of the film, every 25 °C from 50 to 650 °C, with rate constants from plane-wave DFT: rev-vdW-DF2's structures and vibrations, and each functional's single points. The model has only the film's own surface and buries free carbon only where a quantity says so, so it can miss the decomposition that ends a real window. It assumes that by-products never return, so that an uphill cycle can run, that a dose of Si or B limits itself, and that just one layer of a compound film can react in a cycle, and mixes freely. It also assumes that H and a co-reactant's own species don't crowd the precursor's, though in DFT's layers they do. Many windows rest on that, so a note gives rev-vdW-DF2's value with shared crowding where it differs. Each cycle has its own list of steps, whose choice can change a carbon-bearing precursor's growth hundreds of times, and decide whether there is any. A full layer can jam, since a step's products need their whole size in it, which can give a false lack of growth. Growth can be very sensitive to those sizes: making one residue 7% smaller cut one cycle's a hundredfold, and giving fragments that differ only in H their own sizes, in place of one, moved some onsets by over 200 K, in several functionals alike. Growth counts as the film's where it's near its composition, the precursor doesn't go on depositing with its residues, and no one foreign solid stays favoured, with over one atom a nm² of its foreign elements on the face, through all the doses (in unlimited growth, the precursor's) of the last cycle, or of most of the last ones where they swing. One usually is after some dose, so a real film may be impure. Growth doesn't count as self-limited where a longer dose of the precursor, or of a co-reactant with Al or Zn, was found to raise the deposit steeply, to several layers. All four functionals put every checked deposition from a halide, a carbonyl or RuO4 too far uphill, by about half of its enthalpy's mean size, so a lack of growth, or etching, may be false even where they agree. This model missed our pass mark against published processes (70% of each outcome right, and temperatures within 50 K, better than guessing their median and 75% in order). So did an earlier version, whose cases guided its changes. It ran at its own doses, on flat faces, and is fitted to no case, but wasn't built blind to any. Growth counted, self-limited or not, at any temperature that the paper tried, unless one foreign solid stayed favoured. The figures are rev-vdW-DF2's. Its new cases are too few for a pass. Of 6 processes that grew the metal, it grew it in 3, but all of those are just old cases with one more dose. In 6 that grew an oxide or a nitride, it grew no metal, but nothing else either. For 7 precursors, its temperatures of decomposition were a mean 219 K from the published ones (42% of the absolute temperature; +162 K with its sign), or 120 K (23%; +40 K) if their carbon can become graphite, against 85 K for guessing their median. Many of the published ones are only upper bounds, and one is disputed. On the old cases, which are no test of the changes, it grew the metal in 19 of the 24 that did (RPBE in 4, and rev-vdW-DF2 in 2 if every adsorbate crowds every other), and wrongly in 3 of the 11 that didn't. It was off by 78 K (16%; +58 K) in 18 lowest reported temperatures of growth, against 47 K for guessing, and by 267 K (50%; +255 K) in 8 of decomposition, or 126 K (24%; +37 K) with graphite, against 86 K. Temperatures outside 50 to 650 °C count as those ends, and without graphite 9 of the 15 precursors didn't decompose below 650 °C. Most of the processes that grew the metal burn the ligands of Ru, Rh or Ir, and none confirms the model's growth from a chloride, or of a silicide or an aluminide. The model also missed our pass mark on published processes for Co, Cu, Ni, Pt, W and four nitrides, with no silicide or aluminide among them. They were listed beforehand, but the model was then changed after runs on closely related cycles, and a few weren't calculated. In rev-vdW-DF2 it grew the metal in 13 of 15 that did (7 if every adsorbate crowds every other, and 4 in RPBE), though two of those were only a Cu precursor's own decomposition. The count stayed at 13 until more of nitrogen's steps were added, which made it 14, but that came after these results had been seen, so the gain is no test. It grew the metal in just 2 of 12 more that had been set aside as poorer tests. It grew a conducting nitride in 2 of 10 that did, and only from 450 °C. Of 28 that gave an oxide, another nitride or nothing, it wrongly grew the conductor in 11 (4 with that crowding), and nothing in 14. With O₂ or O₃ as the only co-reactant, all 12 processes of Co, Cu, Ni and W really gave oxides, but it gave the metal in 7. It was off by a mean 122 K (23% of the absolute temperature; +89 K with its sign) in 11 lowest reported temperatures of growth, most of all on the nitrides, against 79 K for guessing their median. In 11 temperatures of decomposition, many only bounds and none on Cu or Ni, it was off by 264 K (51%; +264 K), or 135 K (26%; +84 K) with graphite, against 66 K. Those figures count as 650 °C the 2 that didn't grow below that, and the 7 that didn't decompose (1 with graphite)."], "members": [{"member": "Mo((CH3)3CN)2(N(CH3)2)2", "note": "None up to 923 K in rev-vdW-DF2, r²SCAN+rVV10, optB88-vdW and RPBE. Any metal from the precursor by itself grows at this compound face's rates, though it would soon cover the face, so such growth may be false. At 525 °C in optB88-vdW the deposit rises in step with the precursor's dose, though the precursor alone deposits almost nothing. That run has only the shared steps, and may crowd the precursor's own O, N or Si differently, so either result may be false. The precursor's carbon has no sink in the model's main runs, so any that stays shuts the face, and limits the growth by assumption. A lack of deposition by the precursor alone, or a window's upper end, is therefore no sign that it's stable. In the other limit, if its carbon can also become graphite with no barrier, which may be too easy, the precursor alone first goes on depositing at 550 °C in rev-vdW-DF2. Near or below the simulated amounts of N*, DFT's layers rebuild the face or react, so their saturation is unsure, and a real face may go on reacting."}, {"member": "Mo(C6H6)2", "note": "None up to 923 K in rev-vdW-DF2, r²SCAN+rVV10, optB88-vdW and RPBE. How much of it would form wasn't calculated. The precursor's carbon has no sink in the model's main runs, so any that stays shuts the face, and limits the growth by assumption. A lack of deposition by the precursor alone, or a window's upper end, is therefore no sign that it's stable. In the other limit, if its carbon can also become graphite with no barrier, which may be too easy, the precursor alone first goes on depositing at 525 °C in rev-vdW-DF2."}, {"member": "Mo(CO)6", "note": "None up to 923 K in rev-vdW-DF2, r²SCAN+rVV10, optB88-vdW and RPBE. The precursor's carbon has no sink in the model's main runs, so any that stays shuts the face, and limits the growth by assumption. A lack of deposition by the precursor alone, or a window's upper end, is therefore no sign that it's stable. In the other limit, if its carbon can also become graphite with no barrier, which may be too easy, the precursor alone still stops up to 650 °C in rev-vdW-DF2. Other residues, or fragments that don't reach bare C, can still shut the face, so that is no sign of stability either."}, {"member": "Mo(N(CH3)2)4", "note": "None up to 923 K in r²SCAN+rVV10, optB88-vdW and RPBE. With shared crowding, none. Any metal from the precursor by itself grows at this compound face's rates, though it would soon cover the face, so such growth may be false. The precursor's carbon has no sink in the model's main runs, so any that stays shuts the face, and limits the growth by assumption. A lack of deposition by the precursor alone, or a window's upper end, is therefore no sign that it's stable. In the other limit, if its carbon can also become graphite with no barrier, which may be too easy, the precursor alone first goes on depositing at 50 °C in rev-vdW-DF2. Near or below the simulated amounts of N*, DFT's layers rebuild the face or react, so their saturation is unsure, and a real face may go on reacting."}, {"member": "Mo(PF3)6", "note": "None up to 923 K in rev-vdW-DF2, r²SCAN+rVV10, optB88-vdW and RPBE."}, {"member": "MoBr4", "note": "None up to 923 K in rev-vdW-DF2, r²SCAN+rVV10, optB88-vdW and RPBE. How much of it would form wasn't calculated. Any metal from the precursor by itself grows at this compound face's rates, though it would soon cover the face, so such growth may be false. MoBr3 leaves as fast as its vapour pressure in the model allows at 400 °C in r²SCAN+rVV10. That rate is an upper bound, and the pressure can be several powers of ten off, so any etching, onset or end of growth there is unsure. At 400 °C in r²SCAN+rVV10 the cycles don't settle, but swing, and their mean is given. Such swings need the model's uniform layer, and may not be real. Up to 400 °C the film is etched as MoBr3 in only some functionals (375 to 400 °C in RPBE), so that may be their error. At 375 °C that gas's vapour pressure is about 1e-4 Pa in rev-vdW-DF2, 1e-6 Pa in r²SCAN+rVV10, 1e-5 Pa in optB88-vdW and 1e7 Pa in RPBE. In rev-vdW-DF2 at 175 to 200 °C a dose converts or removes nearly all of the main solid in the one layer within reach, so with a deeper reach it might go on. Near or below the simulated amounts of Br* and N*, DFT's layers rebuild the face or react, so their saturation is unsure, and a real face may go on reacting."}, {"member": "MoCl4", "note": "None up to 923 K in r²SCAN+rVV10, optB88-vdW and RPBE. How much of it would form wasn't calculated. At 375 °C in r²SCAN+rVV10 the cycles don't settle, but swing, and their mean is given. Such swings need the model's uniform layer, and may not be real. Near or below the simulated amounts of Cl* and N*, DFT's layers rebuild the face or react, so their saturation is unsure, and a real face may go on reacting.", "rev-vdW-DF2": 923.0}, {"member": "MoCl5", "note": "None up to 923 K in rev-vdW-DF2, r²SCAN+rVV10, optB88-vdW and RPBE. MoCl4 leaves as fast as its vapour pressure in the model allows at 50 °C in optB88-vdW. That rate is an upper bound, and the pressure can be several powers of ten off, so any etching, onset or end of growth there is unsure. In rev-vdW-DF2 at 175 to 200 and 375 to 400 °C a dose converts or removes nearly all of the main solid in the one layer within reach, so with a deeper reach it might go on. Near or below the simulated amounts of Cl* and N*, DFT's layers rebuild the face or react, so their saturation is unsure, and a real face may go on reacting."}, {"member": "MoF5", "note": "None up to 923 K in optB88-vdW and RPBE. The cycles already deposit from 898 K in optB88-vdW (solid C), and only the favouring of that solid keeps this from counting. How much of it would form wasn't calculated. That rate is an upper bound, and the pressure can be several powers of ten off, so any etching, onset or end of growth there is unsure. In rev-vdW-DF2 at 125 to 175 °C a dose converts or removes nearly all of the main solid in the one layer within reach, so with a deeper reach it might go on. Near or below the simulated amounts of F* and N*, DFT's layers rebuild the face or react, so their saturation is unsure, and a real face may go on reacting."}, {"member": "MoF6", "note": "None up to 923 K in optB88-vdW and RPBE. The cycles already deposit from 898 K in optB88-vdW (solid C), and only the favouring of that solid keeps this from counting. How much of it would form wasn't calculated. At 175 °C rev-vdW-DF2 favours solid C after MoF6, by 0.92 eV an atom. The model keeps such atoms on top, for another dose to remove, so a real film may be less pure, or that solid. MoF4 leaves as fast as its vapour pressure in the model allows at 200 °C in r²SCAN+rVV10; 150 °C in optB88-vdW. That rate is an upper bound, and the pressure can be several powers of ten off, so any etching, onset or end of growth there is unsure. In rev-vdW-DF2 at 125 to 175 °C a dose converts or removes nearly all of the main solid in the one layer within reach, so with a deeper reach it might go on. Near or below the simulated amounts of F* and N*, DFT's layers rebuild the face or react, so their saturation is unsure, and a real face may go on reacting."}, {"member": "MoH2Cp2", "note": "None up to 923 K in rev-vdW-DF2, r²SCAN+rVV10, optB88-vdW and RPBE. How much of it would form wasn't calculated. Any metal from the precursor by itself grows at this compound face's rates, though it would soon cover the face, so such growth may be false. The precursor's carbon has no sink in the model's main runs, so any that stays shuts the face, and limits the growth by assumption. A lack of deposition by the precursor alone, or a window's upper end, is therefore no sign that it's stable. In the other limit, if its carbon can also become graphite with no barrier, which may be too easy, the precursor alone first goes on depositing at 450 °C in rev-vdW-DF2. Near or below the simulated amounts of Mo(Cp)*, DFT's layers rebuild the face or react, so their saturation is unsure, and a real face may go on reacting."}, {"member": "MoI4", "note": "None up to 923 K in rev-vdW-DF2, r²SCAN+rVV10, optB88-vdW and RPBE. How much of it would form wasn't calculated. Any metal from the precursor by itself grows at this compound face's rates, though it would soon cover the face, so such growth may be false. MoI3 leaves as fast as its vapour pressure in the model allows at 425 °C in r²SCAN+rVV10. That rate is an upper bound, and the pressure can be several powers of ten off, so any etching, onset or end of growth there is unsure. In rev-vdW-DF2 MoI4's dose is over 10,000 times its vapour pressure at 50 to 75 °C, so it would probably just condense there. The model doesn't let it, so any growth there may be false. In rev-vdW-DF2 at 175 to 200 °C a dose converts or removes nearly all of the main solid in the one layer within reach, so with a deeper reach it might go on. Near or below the simulated amounts of I* and N*, DFT's layers rebuild the face or react, so their saturation is unsure, and a real face may go on reacting."}, {"member": "MoO2Br2", "note": "None up to 923 K in rev-vdW-DF2, r²SCAN+rVV10, optB88-vdW and RPBE. MoOBr3 or SiO leaves as fast as its vapour pressure in the model allows at 550 to 650 °C in rev-vdW-DF2; 75 and 550 to 650 °C in optB88-vdW. That rate is an upper bound, and the pressure can be several powers of ten off, so any etching, onset or end of growth there is unsure. Near or below the simulated amounts of O*, DFT's layers rebuild the face or react, so their saturation is unsure, and a real face may go on reacting."}, {"member": "MoO2Cl2", "note": "None up to 923 K in rev-vdW-DF2, r²SCAN+rVV10, optB88-vdW and RPBE. SiO leaves as fast as its vapour pressure in the model allows at 550 to 650 °C in rev-vdW-DF2; 550 to 650 °C in optB88-vdW. That rate is an upper bound, and the pressure can be several powers of ten off, so any etching, onset or end of growth there is unsure. Near or below the simulated amounts of O*, DFT's layers rebuild the face or react, so their saturation is unsure, and a real face may go on reacting."}, {"member": "MoOCl4", "note": "None up to 923 K in rev-vdW-DF2, r²SCAN+rVV10, optB88-vdW and RPBE. SiO leaves as fast as its vapour pressure in the model allows at 550 to 650 °C in rev-vdW-DF2; 550 to 650 °C in optB88-vdW. That rate is an upper bound, and the pressure can be several powers of ten off, so any etching, onset or end of growth there is unsure. In rev-vdW-DF2 at 175 to 400 °C a dose converts or removes nearly all of the main solid in the one layer within reach, so with a deeper reach it might go on. Near or below the simulated amounts of Cl* and O*, DFT's layers rebuild the face or react, so their saturation is unsure, and a real face may go on reacting."}]}, {"quantity": "the lowest temperature at which the precursor by itself goes on depositing its metal, or a carbide, nitride, oxide or phosphide of it, in K", "methods_and_checks": ["Our own mean-field simulations of thermal ALD on one face of the film, every 25 °C from 50 to 650 °C, with rate constants from plane-wave DFT: rev-vdW-DF2's structures and vibrations, and each functional's single points. The model has only the film's own surface and buries free carbon only where a quantity says so, so it can miss the decomposition that ends a real window. It assumes that by-products never return, so that an uphill cycle can run, that a dose of Si or B limits itself, and that just one layer of a compound film can react in a cycle, and mixes freely. It also assumes that H and a co-reactant's own species don't crowd the precursor's, though in DFT's layers they do. Many windows rest on that, so a note gives rev-vdW-DF2's value with shared crowding where it differs. Each cycle has its own list of steps, whose choice can change a carbon-bearing precursor's growth hundreds of times, and decide whether there is any. A full layer can jam, since a step's products need their whole size in it, which can give a false lack of growth. Growth can be very sensitive to those sizes: making one residue 7% smaller cut one cycle's a hundredfold, and giving fragments that differ only in H their own sizes, in place of one, moved some onsets by over 200 K, in several functionals alike. Growth counts as the film's where it's near its composition, the precursor doesn't go on depositing with its residues, and no one foreign solid stays favoured, with over one atom a nm² of its foreign elements on the face, through all the doses (in unlimited growth, the precursor's) of the last cycle, or of most of the last ones where they swing. One usually is after some dose, so a real film may be impure. Growth doesn't count as self-limited where a longer dose of the precursor, or of a co-reactant with Al or Zn, was found to raise the deposit steeply, to several layers. All four functionals put every checked deposition from a halide, a carbonyl or RuO4 too far uphill, by about half of its enthalpy's mean size, so a lack of growth, or etching, may be false even where they agree. This model missed our pass mark against published processes (70% of each outcome right, and temperatures within 50 K, better than guessing their median and 75% in order). So did an earlier version, whose cases guided its changes. It ran at its own doses, on flat faces, and is fitted to no case, but wasn't built blind to any. Growth counted, self-limited or not, at any temperature that the paper tried, unless one foreign solid stayed favoured. The figures are rev-vdW-DF2's. Its new cases are too few for a pass. Of 6 processes that grew the metal, it grew it in 3, but all of those are just old cases with one more dose. In 6 that grew an oxide or a nitride, it grew no metal, but nothing else either. For 7 precursors, its temperatures of decomposition were a mean 219 K from the published ones (42% of the absolute temperature; +162 K with its sign), or 120 K (23%; +40 K) if their carbon can become graphite, against 85 K for guessing their median. Many of the published ones are only upper bounds, and one is disputed. On the old cases, which are no test of the changes, it grew the metal in 19 of the 24 that did (RPBE in 4, and rev-vdW-DF2 in 2 if every adsorbate crowds every other), and wrongly in 3 of the 11 that didn't. It was off by 78 K (16%; +58 K) in 18 lowest reported temperatures of growth, against 47 K for guessing, and by 267 K (50%; +255 K) in 8 of decomposition, or 126 K (24%; +37 K) with graphite, against 86 K. Temperatures outside 50 to 650 °C count as those ends, and without graphite 9 of the 15 precursors didn't decompose below 650 °C. Most of the processes that grew the metal burn the ligands of Ru, Rh or Ir, and none confirms the model's growth from a chloride, or of a silicide or an aluminide. The model also missed our pass mark on published processes for Co, Cu, Ni, Pt, W and four nitrides, with no silicide or aluminide among them. They were listed beforehand, but the model was then changed after runs on closely related cycles, and a few weren't calculated. In rev-vdW-DF2 it grew the metal in 13 of 15 that did (7 if every adsorbate crowds every other, and 4 in RPBE), though two of those were only a Cu precursor's own decomposition. The count stayed at 13 until more of nitrogen's steps were added, which made it 14, but that came after these results had been seen, so the gain is no test. It grew the metal in just 2 of 12 more that had been set aside as poorer tests. It grew a conducting nitride in 2 of 10 that did, and only from 450 °C. Of 28 that gave an oxide, another nitride or nothing, it wrongly grew the conductor in 11 (4 with that crowding), and nothing in 14. With O₂ or O₃ as the only co-reactant, all 12 processes of Co, Cu, Ni and W really gave oxides, but it gave the metal in 7. It was off by a mean 122 K (23% of the absolute temperature; +89 K with its sign) in 11 lowest reported temperatures of growth, most of all on the nitrides, against 79 K for guessing their median. In 11 temperatures of decomposition, many only bounds and none on Cu or Ni, it was off by 264 K (51%; +264 K), or 135 K (26%; +84 K) with graphite, against 66 K. Those figures count as 650 °C the 2 that didn't grow below that, and the 7 that didn't decompose (1 with graphite)."], "members": [{"member": "Mo((CH3)3CN)2(N(CH3)2)2", "note": "No temperature can be given in RPBE. Any metal from the precursor by itself grows at this compound face's rates, though it would soon cover the face, so such growth may be false. At 525 °C in optB88-vdW the deposit rises in step with the precursor's dose, though the precursor alone deposits almost nothing. That run has only the shared steps, and may crowd the precursor's own O, N or Si differently, so either result may be false. The precursor's carbon has no sink in the model's main runs, so any that stays shuts the face, and limits the growth by assumption. A lack of deposition by the precursor alone, or a window's upper end, is therefore no sign that it's stable. In the other limit, if its carbon can also become graphite with no barrier, which may be too easy, the precursor alone first goes on depositing at 550 °C in rev-vdW-DF2. Near or below the simulated amounts of N*, DFT's layers rebuild the face or react, so their saturation is unsure, and a real face may go on reacting.", "r²SCAN+rVV10": 923.0}, {"member": "Mo(C6H6)2", "note": "No temperature can be given in rev-vdW-DF2, r²SCAN+rVV10, optB88-vdW and RPBE. The precursor's carbon has no sink in the model's main runs, so any that stays shuts the face, and limits the growth by assumption. A lack of deposition by the precursor alone, or a window's upper end, is therefore no sign that it's stable. In the other limit, if its carbon can also become graphite with no barrier, which may be too easy, the precursor alone first goes on depositing at 525 °C in rev-vdW-DF2."}, {"member": "Mo(CO)6", "note": "No temperature can be given in rev-vdW-DF2, r²SCAN+rVV10, optB88-vdW and RPBE. The precursor's carbon has no sink in the model's main runs, so any that stays shuts the face, and limits the growth by assumption. A lack of deposition by the precursor alone, or a window's upper end, is therefore no sign that it's stable. In the other limit, if its carbon can also become graphite with no barrier, which may be too easy, the precursor alone still stops up to 650 °C in rev-vdW-DF2. Other residues, or fragments that don't reach bare C, can still shut the face, so that is no sign of stability either."}, {"member": "Mo(N(CH3)2)4", "note": "No temperature can be given in RPBE. Perhaps lower in rev-vdW-DF2 and optB88-vdW. Any metal from the precursor by itself grows at this compound face's rates, though it would soon cover the face, so such growth may be false. The precursor's carbon has no sink in the model's main runs, so any that stays shuts the face, and limits the growth by assumption. A lack of deposition by the precursor alone, or a window's upper end, is therefore no sign that it's stable. In the other limit, if its carbon can also become graphite with no barrier, which may be too easy, the precursor alone first goes on depositing at 50 °C in rev-vdW-DF2. Near or below the simulated amounts of N*, DFT's layers rebuild the face or react, so their saturation is unsure, and a real face may go on reacting.", "rev-vdW-DF2": 323.0, "optB88-vdW": 323.0}, {"member": "Mo(PF3)6", "note": "None up to 923 K in rev-vdW-DF2, r²SCAN+rVV10, optB88-vdW and RPBE."}, {"member": "MoBr4", "note": "None up to 923 K in r²SCAN+rVV10 and RPBE. Any metal from the precursor by itself grows at this compound face's rates, though it would soon cover the face, so such growth may be false. MoBr3 leaves as fast as its vapour pressure in the model allows at 400 °C in r²SCAN+rVV10. That rate is an upper bound, and the pressure can be several powers of ten off, so any etching, onset or end of growth there is unsure. Near or below the simulated amounts of Br*, DFT's layers rebuild the face or react, so their saturation is unsure, and a real face may go on reacting.", "rev-vdW-DF2": 648.0, "optB88-vdW": 698.0}, {"member": "MoCl4", "note": "None up to 923 K in rev-vdW-DF2, r²SCAN+rVV10, optB88-vdW and RPBE. Near or below the simulated amounts of Cl*, DFT's layers rebuild the face or react, so their saturation is unsure, and a real face may go on reacting."}, {"member": "MoCl5", "note": "None up to 923 K in rev-vdW-DF2, r²SCAN+rVV10, optB88-vdW and RPBE. Near or below the simulated amounts of Cl*, DFT's layers rebuild the face or react, so their saturation is unsure, and a real face may go on reacting."}, {"member": "MoF5", "note": "None up to 923 K in rev-vdW-DF2, r²SCAN+rVV10, optB88-vdW and RPBE. That rate is an upper bound, and the pressure can be several powers of ten off, so any etching, onset or end of growth there is unsure. Near or below the simulated amounts of F*, DFT's layers rebuild the face or react, so their saturation is unsure, and a real face may go on reacting."}, {"member": "MoF6", "note": "None up to 923 K in rev-vdW-DF2, r²SCAN+rVV10, optB88-vdW and RPBE. Near or below the simulated amounts of F*, DFT's layers rebuild the face or react, so their saturation is unsure, and a real face may go on reacting."}, {"member": "MoH2Cp2", "note": "No temperature can be given in r²SCAN+rVV10 and RPBE. Any metal from the precursor by itself grows at this compound face's rates, though it would soon cover the face, so such growth may be false. The precursor's carbon has no sink in the model's main runs, so any that stays shuts the face, and limits the growth by assumption. A lack of deposition by the precursor alone, or a window's upper end, is therefore no sign that it's stable. In the other limit, if its carbon can also become graphite with no barrier, which may be too easy, the precursor alone first goes on depositing at 450 °C in rev-vdW-DF2. Near or below the simulated amounts of Mo(Cp)*, DFT's layers rebuild the face or react, so their saturation is unsure, and a real face may go on reacting."}, {"member": "MoI4", "note": "Any metal from the precursor by itself grows at this compound face's rates, though it would soon cover the face, so such growth may be false. MoI3 leaves as fast as its vapour pressure in the model allows at 425 °C in r²SCAN+rVV10. That rate is an upper bound, and the pressure can be several powers of ten off, so any etching, onset or end of growth there is unsure. In rev-vdW-DF2 MoI4's dose is over 10,000 times its vapour pressure at 50 to 75 °C, so it would probably just condense there. The model doesn't let it, so any growth there may be false. Near or below the simulated amounts of I*, DFT's layers rebuild the face or react, so their saturation is unsure, and a real face may go on reacting.", "r²SCAN+rVV10": 498.0}, {"member": "MoO2Br2", "note": "None up to 923 K in rev-vdW-DF2, r²SCAN+rVV10, optB88-vdW and RPBE. MoOBr3 or SiO leaves as fast as its vapour pressure in the model allows at 575 °C in rev-vdW-DF2; 75 °C in optB88-vdW. That rate is an upper bound, and the pressure can be several powers of ten off, so any etching, onset or end of growth there is unsure. Near or below the simulated amounts of O*, DFT's layers rebuild the face or react, so their saturation is unsure, and a real face may go on reacting."}, {"member": "MoO2Cl2", "note": "None up to 923 K in rev-vdW-DF2, r²SCAN+rVV10, optB88-vdW and RPBE. Near or below the simulated amounts of O*, DFT's layers rebuild the face or react, so their saturation is unsure, and a real face may go on reacting."}, {"member": "MoOCl4", "note": "None up to 923 K in rev-vdW-DF2, r²SCAN+rVV10, optB88-vdW and RPBE. Near or below the simulated amounts of Cl* and O*, DFT's layers rebuild the face or react, so their saturation is unsure, and a real face may go on reacting."}]}, {"quantity": "the lowest temperature at which one dose of the precursor by itself leaves a C atom a nm² in broken ligands, in K", "methods_and_checks": ["Our own mean-field simulations of thermal ALD on one face of the film, every 25 °C from 50 to 650 °C, with rate constants from plane-wave DFT: rev-vdW-DF2's structures and vibrations, and each functional's single points. The model has only the film's own surface and buries free carbon only where a quantity says so, so it can miss the decomposition that ends a real window. It assumes that by-products never return, so that an uphill cycle can run, that a dose of Si or B limits itself, and that just one layer of a compound film can react in a cycle, and mixes freely. It also assumes that H and a co-reactant's own species don't crowd the precursor's, though in DFT's layers they do. Many windows rest on that, so a note gives rev-vdW-DF2's value with shared crowding where it differs. Each cycle has its own list of steps, whose choice can change a carbon-bearing precursor's growth hundreds of times, and decide whether there is any. A full layer can jam, since a step's products need their whole size in it, which can give a false lack of growth. Growth can be very sensitive to those sizes: making one residue 7% smaller cut one cycle's a hundredfold, and giving fragments that differ only in H their own sizes, in place of one, moved some onsets by over 200 K, in several functionals alike. Growth counts as the film's where it's near its composition, the precursor doesn't go on depositing with its residues, and no one foreign solid stays favoured, with over one atom a nm² of its foreign elements on the face, through all the doses (in unlimited growth, the precursor's) of the last cycle, or of most of the last ones where they swing. One usually is after some dose, so a real film may be impure. Growth doesn't count as self-limited where a longer dose of the precursor, or of a co-reactant with Al or Zn, was found to raise the deposit steeply, to several layers. All four functionals put every checked deposition from a halide, a carbonyl or RuO4 too far uphill, by about half of its enthalpy's mean size, so a lack of growth, or etching, may be false even where they agree. This model missed our pass mark against published processes (70% of each outcome right, and temperatures within 50 K, better than guessing their median and 75% in order). So did an earlier version, whose cases guided its changes. It ran at its own doses, on flat faces, and is fitted to no case, but wasn't built blind to any. Growth counted, self-limited or not, at any temperature that the paper tried, unless one foreign solid stayed favoured. The figures are rev-vdW-DF2's. Its new cases are too few for a pass. Of 6 processes that grew the metal, it grew it in 3, but all of those are just old cases with one more dose. In 6 that grew an oxide or a nitride, it grew no metal, but nothing else either. For 7 precursors, its temperatures of decomposition were a mean 219 K from the published ones (42% of the absolute temperature; +162 K with its sign), or 120 K (23%; +40 K) if their carbon can become graphite, against 85 K for guessing their median. Many of the published ones are only upper bounds, and one is disputed. On the old cases, which are no test of the changes, it grew the metal in 19 of the 24 that did (RPBE in 4, and rev-vdW-DF2 in 2 if every adsorbate crowds every other), and wrongly in 3 of the 11 that didn't. It was off by 78 K (16%; +58 K) in 18 lowest reported temperatures of growth, against 47 K for guessing, and by 267 K (50%; +255 K) in 8 of decomposition, or 126 K (24%; +37 K) with graphite, against 86 K. Temperatures outside 50 to 650 °C count as those ends, and without graphite 9 of the 15 precursors didn't decompose below 650 °C. Most of the processes that grew the metal burn the ligands of Ru, Rh or Ir, and none confirms the model's growth from a chloride, or of a silicide or an aluminide. The model also missed our pass mark on published processes for Co, Cu, Ni, Pt, W and four nitrides, with no silicide or aluminide among them. They were listed beforehand, but the model was then changed after runs on closely related cycles, and a few weren't calculated. In rev-vdW-DF2 it grew the metal in 13 of 15 that did (7 if every adsorbate crowds every other, and 4 in RPBE), though two of those were only a Cu precursor's own decomposition. The count stayed at 13 until more of nitrogen's steps were added, which made it 14, but that came after these results had been seen, so the gain is no test. It grew the metal in just 2 of 12 more that had been set aside as poorer tests. It grew a conducting nitride in 2 of 10 that did, and only from 450 °C. Of 28 that gave an oxide, another nitride or nothing, it wrongly grew the conductor in 11 (4 with that crowding), and nothing in 14. With O₂ or O₃ as the only co-reactant, all 12 processes of Co, Cu, Ni and W really gave oxides, but it gave the metal in 7. It was off by a mean 122 K (23% of the absolute temperature; +89 K with its sign) in 11 lowest reported temperatures of growth, most of all on the nitrides, against 79 K for guessing their median. In 11 temperatures of decomposition, many only bounds and none on Cu or Ni, it was off by 264 K (51%; +264 K), or 135 K (26%; +84 K) with graphite, against 66 K. Those figures count as 650 °C the 2 that didn't grow below that, and the 7 that didn't decompose (1 with graphite)."], "members": [{"member": "Mo((CH3)3CN)2(N(CH3)2)2", "note": "None up to 923 K in RPBE. Perhaps lower in rev-vdW-DF2, r²SCAN+rVV10 and optB88-vdW. Any metal from the precursor by itself grows at this compound face's rates, though it would soon cover the face, so such growth may be false. At 525 °C in optB88-vdW the deposit rises in step with the precursor's dose, though the precursor alone deposits almost nothing. That run has only the shared steps, and may crowd the precursor's own O, N or Si differently, so either result may be false. The precursor's carbon has no sink in the model's main runs, so any that stays shuts the face, and limits the growth by assumption. A lack of deposition by the precursor alone, or a window's upper end, is therefore no sign that it's stable. In the other limit, if its carbon can also become graphite with no barrier, which may be too easy, the precursor alone first goes on depositing at 550 °C in rev-vdW-DF2. Near or below the simulated amounts of N*, DFT's layers rebuild the face or react, so their saturation is unsure, and a real face may go on reacting.", "rev-vdW-DF2": 323.0, "r²SCAN+rVV10": 323.0, "optB88-vdW": 323.0}, {"member": "Mo(C6H6)2", "note": "None up to 923 K in RPBE. The precursor's carbon has no sink in the model's main runs, so any that stays shuts the face, and limits the growth by assumption. A lack of deposition by the precursor alone, or a window's upper end, is therefore no sign that it's stable. In the other limit, if its carbon can also become graphite with no barrier, which may be too easy, the precursor alone first goes on depositing at 525 °C in rev-vdW-DF2.", "optB88-vdW": 598.0}, {"member": "Mo(CO)6", "note": "None up to 923 K in rev-vdW-DF2, r²SCAN+rVV10, optB88-vdW and RPBE. The precursor's carbon has no sink in the model's main runs, so any that stays shuts the face, and limits the growth by assumption. A lack of deposition by the precursor alone, or a window's upper end, is therefore no sign that it's stable. In the other limit, if its carbon can also become graphite with no barrier, which may be too easy, the precursor alone still stops up to 650 °C in rev-vdW-DF2. Other residues, or fragments that don't reach bare C, can still shut the face, so that is no sign of stability either."}, {"member": "Mo(N(CH3)2)4", "note": "None up to 923 K in RPBE. Perhaps lower in rev-vdW-DF2, r²SCAN+rVV10 and optB88-vdW. With shared crowding, none. Any metal from the precursor by itself grows at this compound face's rates, though it would soon cover the face, so such growth may be false. The precursor's carbon has no sink in the model's main runs, so any that stays shuts the face, and limits the growth by assumption. A lack of deposition by the precursor alone, or a window's upper end, is therefore no sign that it's stable. In the other limit, if its carbon can also become graphite with no barrier, which may be too easy, the precursor alone first goes on depositing at 50 °C in rev-vdW-DF2. Near or below the simulated amounts of N*, DFT's layers rebuild the face or react, so their saturation is unsure, and a real face may go on reacting.", "rev-vdW-DF2": 323.0, "r²SCAN+rVV10": 323.0, "optB88-vdW": 323.0}, {"member": "MoH2Cp2", "note": "None up to 923 K in RPBE. Perhaps lower in rev-vdW-DF2, r²SCAN+rVV10 and optB88-vdW. Any metal from the precursor by itself grows at this compound face's rates, though it would soon cover the face, so such growth may be false. The precursor's carbon has no sink in the model's main runs, so any that stays shuts the face, and limits the growth by assumption. A lack of deposition by the precursor alone, or a window's upper end, is therefore no sign that it's stable. In the other limit, if its carbon can also become graphite with no barrier, which may be too easy, the precursor alone first goes on depositing at 450 °C in rev-vdW-DF2. Near or below the simulated amounts of Mo(Cp)*, DFT's layers rebuild the face or react, so their saturation is unsure, and a real face may go on reacting.", "rev-vdW-DF2": 323.0, "r²SCAN+rVV10": 323.0, "optB88-vdW": 323.0}]}, {"quantity": "the lowest temperature at which the precursor by itself goes on depositing if its carbon can also become graphite with no barrier, in K", "methods_and_checks": ["Our own mean-field simulations of thermal ALD on one face of the film, every 25 °C from 50 to 650 °C, with rate constants from plane-wave DFT: rev-vdW-DF2's structures and vibrations, and each functional's single points. The model has only the film's own surface and buries free carbon only where a quantity says so, so it can miss the decomposition that ends a real window. It assumes that by-products never return, so that an uphill cycle can run, that a dose of Si or B limits itself, and that just one layer of a compound film can react in a cycle, and mixes freely. It also assumes that H and a co-reactant's own species don't crowd the precursor's, though in DFT's layers they do. Many windows rest on that, so a note gives rev-vdW-DF2's value with shared crowding where it differs. Each cycle has its own list of steps, whose choice can change a carbon-bearing precursor's growth hundreds of times, and decide whether there is any. A full layer can jam, since a step's products need their whole size in it, which can give a false lack of growth. Growth can be very sensitive to those sizes: making one residue 7% smaller cut one cycle's a hundredfold, and giving fragments that differ only in H their own sizes, in place of one, moved some onsets by over 200 K, in several functionals alike. Growth counts as the film's where it's near its composition, the precursor doesn't go on depositing with its residues, and no one foreign solid stays favoured, with over one atom a nm² of its foreign elements on the face, through all the doses (in unlimited growth, the precursor's) of the last cycle, or of most of the last ones where they swing. One usually is after some dose, so a real film may be impure. Growth doesn't count as self-limited where a longer dose of the precursor, or of a co-reactant with Al or Zn, was found to raise the deposit steeply, to several layers. All four functionals put every checked deposition from a halide, a carbonyl or RuO4 too far uphill, by about half of its enthalpy's mean size, so a lack of growth, or etching, may be false even where they agree. This model missed our pass mark against published processes (70% of each outcome right, and temperatures within 50 K, better than guessing their median and 75% in order). So did an earlier version, whose cases guided its changes. It ran at its own doses, on flat faces, and is fitted to no case, but wasn't built blind to any. Growth counted, self-limited or not, at any temperature that the paper tried, unless one foreign solid stayed favoured. The figures are rev-vdW-DF2's. Its new cases are too few for a pass. Of 6 processes that grew the metal, it grew it in 3, but all of those are just old cases with one more dose. In 6 that grew an oxide or a nitride, it grew no metal, but nothing else either. For 7 precursors, its temperatures of decomposition were a mean 219 K from the published ones (42% of the absolute temperature; +162 K with its sign), or 120 K (23%; +40 K) if their carbon can become graphite, against 85 K for guessing their median. Many of the published ones are only upper bounds, and one is disputed. On the old cases, which are no test of the changes, it grew the metal in 19 of the 24 that did (RPBE in 4, and rev-vdW-DF2 in 2 if every adsorbate crowds every other), and wrongly in 3 of the 11 that didn't. It was off by 78 K (16%; +58 K) in 18 lowest reported temperatures of growth, against 47 K for guessing, and by 267 K (50%; +255 K) in 8 of decomposition, or 126 K (24%; +37 K) with graphite, against 86 K. Temperatures outside 50 to 650 °C count as those ends, and without graphite 9 of the 15 precursors didn't decompose below 650 °C. Most of the processes that grew the metal burn the ligands of Ru, Rh or Ir, and none confirms the model's growth from a chloride, or of a silicide or an aluminide. The model also missed our pass mark on published processes for Co, Cu, Ni, Pt, W and four nitrides, with no silicide or aluminide among them. They were listed beforehand, but the model was then changed after runs on closely related cycles, and a few weren't calculated. In rev-vdW-DF2 it grew the metal in 13 of 15 that did (7 if every adsorbate crowds every other, and 4 in RPBE), though two of those were only a Cu precursor's own decomposition. The count stayed at 13 until more of nitrogen's steps were added, which made it 14, but that came after these results had been seen, so the gain is no test. It grew the metal in just 2 of 12 more that had been set aside as poorer tests. It grew a conducting nitride in 2 of 10 that did, and only from 450 °C. Of 28 that gave an oxide, another nitride or nothing, it wrongly grew the conductor in 11 (4 with that crowding), and nothing in 14. With O₂ or O₃ as the only co-reactant, all 12 processes of Co, Cu, Ni and W really gave oxides, but it gave the metal in 7. It was off by a mean 122 K (23% of the absolute temperature; +89 K with its sign) in 11 lowest reported temperatures of growth, most of all on the nitrides, against 79 K for guessing their median. In 11 temperatures of decomposition, many only bounds and none on Cu or Ni, it was off by 264 K (51%; +264 K), or 135 K (26%; +84 K) with graphite, against 66 K. Those figures count as 650 °C the 2 that didn't grow below that, and the 7 that didn't decompose (1 with graphite)."], "members": [{"member": "Mo((CH3)3CN)2(N(CH3)2)2", "note": "No temperature can be given in RPBE. Any metal from the precursor by itself grows at this compound face's rates, though it would soon cover the face, so such growth may be false. At 525 °C in optB88-vdW the deposit rises in step with the precursor's dose, though the precursor alone deposits almost nothing. That run has only the shared steps, and may crowd the precursor's own O, N or Si differently, so either result may be false. The precursor's carbon has no sink in the model's main runs, so any that stays shuts the face, and limits the growth by assumption. A lack of deposition by the precursor alone, or a window's upper end, is therefore no sign that it's stable. In the other limit, if its carbon can also become graphite with no barrier, which may be too easy, the precursor alone first goes on depositing at 550 °C in rev-vdW-DF2. Near or below the simulated amounts of N*, DFT's layers rebuild the face or react, so their saturation is unsure, and a real face may go on reacting.", "r²SCAN+rVV10": 923.0}, {"member": "Mo(C6H6)2", "note": "No temperature can be given in RPBE. The precursor's carbon has no sink in the model's main runs, so any that stays shuts the face, and limits the growth by assumption. A lack of deposition by the precursor alone, or a window's upper end, is therefore no sign that it's stable. In the other limit, if its carbon can also become graphite with no barrier, which may be too easy, the precursor alone first goes on depositing at 525 °C in rev-vdW-DF2."}, {"member": "Mo(CO)6", "note": "No temperature can be given in rev-vdW-DF2, r²SCAN+rVV10, optB88-vdW and RPBE. The precursor's carbon has no sink in the model's main runs, so any that stays shuts the face, and limits the growth by assumption. A lack of deposition by the precursor alone, or a window's upper end, is therefore no sign that it's stable. In the other limit, if its carbon can also become graphite with no barrier, which may be too easy, the precursor alone still stops up to 650 °C in rev-vdW-DF2. Other residues, or fragments that don't reach bare C, can still shut the face, so that is no sign of stability either."}, {"member": "Mo(N(CH3)2)4", "note": "No temperature can be given in RPBE. Perhaps lower in rev-vdW-DF2 and optB88-vdW. Any metal from the precursor by itself grows at this compound face's rates, though it would soon cover the face, so such growth may be false. The precursor's carbon has no sink in the model's main runs, so any that stays shuts the face, and limits the growth by assumption. A lack of deposition by the precursor alone, or a window's upper end, is therefore no sign that it's stable. In the other limit, if its carbon can also become graphite with no barrier, which may be too easy, the precursor alone first goes on depositing at 50 °C in rev-vdW-DF2. Near or below the simulated amounts of N*, DFT's layers rebuild the face or react, so their saturation is unsure, and a real face may go on reacting.", "rev-vdW-DF2": 323.0, "optB88-vdW": 323.0}, {"member": "MoH2Cp2", "note": "No temperature can be given in RPBE. Any metal from the precursor by itself grows at this compound face's rates, though it would soon cover the face, so such growth may be false. The precursor's carbon has no sink in the model's main runs, so any that stays shuts the face, and limits the growth by assumption. A lack of deposition by the precursor alone, or a window's upper end, is therefore no sign that it's stable. In the other limit, if its carbon can also become graphite with no barrier, which may be too easy, the precursor alone first goes on depositing at 450 °C in rev-vdW-DF2. Near or below the simulated amounts of Mo(Cp)*, DFT's layers rebuild the face or react, so their saturation is unsure, and a real face may go on reacting.", "optB88-vdW": 698.0}]}, {"quantity": "the width of the film's window of self-limited growth up to 400 °C, in K (25 for each temperature in it)", "methods_and_checks": ["Our own mean-field simulations of thermal ALD on one face of the film, every 25 °C from 50 to 650 °C, with rate constants from plane-wave DFT: rev-vdW-DF2's structures and vibrations, and each functional's single points. The model has only the film's own surface and buries free carbon only where a quantity says so, so it can miss the decomposition that ends a real window. It assumes that by-products never return, so that an uphill cycle can run, that a dose of Si or B limits itself, and that just one layer of a compound film can react in a cycle, and mixes freely. It also assumes that H and a co-reactant's own species don't crowd the precursor's, though in DFT's layers they do. Many windows rest on that, so a note gives rev-vdW-DF2's value with shared crowding where it differs. Each cycle has its own list of steps, whose choice can change a carbon-bearing precursor's growth hundreds of times, and decide whether there is any. A full layer can jam, since a step's products need their whole size in it, which can give a false lack of growth. Growth can be very sensitive to those sizes: making one residue 7% smaller cut one cycle's a hundredfold, and giving fragments that differ only in H their own sizes, in place of one, moved some onsets by over 200 K, in several functionals alike. Growth counts as the film's where it's near its composition, the precursor doesn't go on depositing with its residues, and no one foreign solid stays favoured, with over one atom a nm² of its foreign elements on the face, through all the doses (in unlimited growth, the precursor's) of the last cycle, or of most of the last ones where they swing. One usually is after some dose, so a real film may be impure. Growth doesn't count as self-limited where a longer dose of the precursor, or of a co-reactant with Al or Zn, was found to raise the deposit steeply, to several layers. All four functionals put every checked deposition from a halide, a carbonyl or RuO4 too far uphill, by about half of its enthalpy's mean size, so a lack of growth, or etching, may be false even where they agree. This model missed our pass mark against published processes (70% of each outcome right, and temperatures within 50 K, better than guessing their median and 75% in order). So did an earlier version, whose cases guided its changes. It ran at its own doses, on flat faces, and is fitted to no case, but wasn't built blind to any. Growth counted, self-limited or not, at any temperature that the paper tried, unless one foreign solid stayed favoured. The figures are rev-vdW-DF2's. Its new cases are too few for a pass. Of 6 processes that grew the metal, it grew it in 3, but all of those are just old cases with one more dose. In 6 that grew an oxide or a nitride, it grew no metal, but nothing else either. For 7 precursors, its temperatures of decomposition were a mean 219 K from the published ones (42% of the absolute temperature; +162 K with its sign), or 120 K (23%; +40 K) if their carbon can become graphite, against 85 K for guessing their median. Many of the published ones are only upper bounds, and one is disputed. On the old cases, which are no test of the changes, it grew the metal in 19 of the 24 that did (RPBE in 4, and rev-vdW-DF2 in 2 if every adsorbate crowds every other), and wrongly in 3 of the 11 that didn't. It was off by 78 K (16%; +58 K) in 18 lowest reported temperatures of growth, against 47 K for guessing, and by 267 K (50%; +255 K) in 8 of decomposition, or 126 K (24%; +37 K) with graphite, against 86 K. Temperatures outside 50 to 650 °C count as those ends, and without graphite 9 of the 15 precursors didn't decompose below 650 °C. Most of the processes that grew the metal burn the ligands of Ru, Rh or Ir, and none confirms the model's growth from a chloride, or of a silicide or an aluminide. The model also missed our pass mark on published processes for Co, Cu, Ni, Pt, W and four nitrides, with no silicide or aluminide among them. They were listed beforehand, but the model was then changed after runs on closely related cycles, and a few weren't calculated. In rev-vdW-DF2 it grew the metal in 13 of 15 that did (7 if every adsorbate crowds every other, and 4 in RPBE), though two of those were only a Cu precursor's own decomposition. The count stayed at 13 until more of nitrogen's steps were added, which made it 14, but that came after these results had been seen, so the gain is no test. It grew the metal in just 2 of 12 more that had been set aside as poorer tests. It grew a conducting nitride in 2 of 10 that did, and only from 450 °C. Of 28 that gave an oxide, another nitride or nothing, it wrongly grew the conductor in 11 (4 with that crowding), and nothing in 14. With O₂ or O₃ as the only co-reactant, all 12 processes of Co, Cu, Ni and W really gave oxides, but it gave the metal in 7. It was off by a mean 122 K (23% of the absolute temperature; +89 K with its sign) in 11 lowest reported temperatures of growth, most of all on the nitrides, against 79 K for guessing their median. In 11 temperatures of decomposition, many only bounds and none on Cu or Ni, it was off by 264 K (51%; +264 K), or 135 K (26%; +84 K) with graphite, against 66 K. Those figures count as 650 °C the 2 that didn't grow below that, and the 7 that didn't decompose (1 with graphite)."], "members": [{"member": "Mo((CH3)3CN)2(N(CH3)2)2", "note": "Any metal from the precursor by itself grows at this compound face's rates, though it would soon cover the face, so such growth may be false. At 525 °C in optB88-vdW the deposit rises in step with the precursor's dose, though the precursor alone deposits almost nothing. That run has only the shared steps, and may crowd the precursor's own O, N or Si differently, so either result may be false. The precursor's carbon has no sink in the model's main runs, so any that stays shuts the face, and limits the growth by assumption. A lack of deposition by the precursor alone, or a window's upper end, is therefore no sign that it's stable. In the other limit, if its carbon can also become graphite with no barrier, which may be too easy, the precursor alone first goes on depositing at 550 °C in rev-vdW-DF2. Near or below the simulated amounts of N*, DFT's layers rebuild the face or react, so their saturation is unsure, and a real face may go on reacting.", "rev-vdW-DF2": 0.0, "r²SCAN+rVV10": 0.0, "optB88-vdW": 0.0, "RPBE": 0.0}, {"member": "Mo(C6H6)2", "note": "The precursor's carbon has no sink in the model's main runs, so any that stays shuts the face, and limits the growth by assumption. A lack of deposition by the precursor alone, or a window's upper end, is therefore no sign that it's stable. In the other limit, if its carbon can also become graphite with no barrier, which may be too easy, the precursor alone first goes on depositing at 525 °C in rev-vdW-DF2.", "rev-vdW-DF2": 0.0, "r²SCAN+rVV10": 0.0, "optB88-vdW": 0.0, "RPBE": 0.0}, {"member": "Mo(CO)6", "note": "The precursor's carbon has no sink in the model's main runs, so any that stays shuts the face, and limits the growth by assumption. A lack of deposition by the precursor alone, or a window's upper end, is therefore no sign that it's stable. In the other limit, if its carbon can also become graphite with no barrier, which may be too easy, the precursor alone still stops up to 650 °C in rev-vdW-DF2. Other residues, or fragments that don't reach bare C, can still shut the face, so that is no sign of stability either.", "rev-vdW-DF2": 0.0, "r²SCAN+rVV10": 0.0, "optB88-vdW": 0.0, "RPBE": 0.0}, {"member": "Mo(N(CH3)2)4", "note": "Any metal from the precursor by itself grows at this compound face's rates, though it would soon cover the face, so such growth may be false. The precursor's carbon has no sink in the model's main runs, so any that stays shuts the face, and limits the growth by assumption. A lack of deposition by the precursor alone, or a window's upper end, is therefore no sign that it's stable. In the other limit, if its carbon can also become graphite with no barrier, which may be too easy, the precursor alone first goes on depositing at 50 °C in rev-vdW-DF2. Near or below the simulated amounts of N*, DFT's layers rebuild the face or react, so their saturation is unsure, and a real face may go on reacting.", "rev-vdW-DF2": 0.0, "r²SCAN+rVV10": 0.0, "optB88-vdW": 0.0, "RPBE": 0.0}, {"member": "Mo(PF3)6", "rev-vdW-DF2": 0.0, "r²SCAN+rVV10": 0.0, "optB88-vdW": 0.0, "RPBE": 0.0}, {"member": "MoBr4", "note": "Any metal from the precursor by itself grows at this compound face's rates, though it would soon cover the face, so such growth may be false. MoBr3 leaves as fast as its vapour pressure in the model allows at 400 °C in r²SCAN+rVV10. That rate is an upper bound, and the pressure can be several powers of ten off, so any etching, onset or end of growth there is unsure. At 400 °C in r²SCAN+rVV10 the cycles don't settle, but swing, and their mean is given. Such swings need the model's uniform layer, and may not be real. Up to 400 °C the film is etched as MoBr3 in only some functionals (375 to 400 °C in RPBE), so that may be their error. At 375 °C that gas's vapour pressure is about 1e-4 Pa in rev-vdW-DF2, 1e-6 Pa in r²SCAN+rVV10, 1e-5 Pa in optB88-vdW and 1e7 Pa in RPBE. In rev-vdW-DF2 at 175 to 200 °C a dose converts or removes nearly all of the main solid in the one layer within reach, so with a deeper reach it might go on. Near or below the simulated amounts of Br* and N*, DFT's layers rebuild the face or react, so their saturation is unsure, and a real face may go on reacting.", "rev-vdW-DF2": 0.0, "r²SCAN+rVV10": 0.0, "optB88-vdW": 0.0, "RPBE": 0.0}, {"member": "MoCl4", "note": "At 375 °C in r²SCAN+rVV10 the cycles don't settle, but swing, and their mean is given. Such swings need the model's uniform layer, and may not be real. Near or below the simulated amounts of Cl* and N*, DFT's layers rebuild the face or react, so their saturation is unsure, and a real face may go on reacting.", "rev-vdW-DF2": 0.0, "r²SCAN+rVV10": 0.0, "optB88-vdW": 0.0, "RPBE": 0.0}, {"member": "MoCl5", "note": "MoCl4 leaves as fast as its vapour pressure in the model allows at 50 °C in optB88-vdW. That rate is an upper bound, and the pressure can be several powers of ten off, so any etching, onset or end of growth there is unsure. In rev-vdW-DF2 at 175 to 200 and 375 to 400 °C a dose converts or removes nearly all of the main solid in the one layer within reach, so with a deeper reach it might go on. Near or below the simulated amounts of Cl* and N*, DFT's layers rebuild the face or react, so their saturation is unsure, and a real face may go on reacting.", "rev-vdW-DF2": 0.0, "r²SCAN+rVV10": 0.0, "optB88-vdW": 0.0, "RPBE": 0.0}, {"member": "MoF5", "note": "With shared crowding, 0 K. That rate is an upper bound, and the pressure can be several powers of ten off, so any etching, onset or end of growth there is unsure. In rev-vdW-DF2 at 125 to 175 °C a dose converts or removes nearly all of the main solid in the one layer within reach, so with a deeper reach it might go on. Near or below the simulated amounts of F* and N*, DFT's layers rebuild the face or react, so their saturation is unsure, and a real face may go on reacting.", "optB88-vdW": 0.0, "RPBE": 0.0}, {"member": "MoF6", "note": "With shared crowding, 0 K. At 175 °C rev-vdW-DF2 favours solid C after MoF6, by 0.92 eV an atom. The model keeps such atoms on top, for another dose to remove, so a real film may be less pure, or that solid. MoF4 leaves as fast as its vapour pressure in the model allows at 200 °C in r²SCAN+rVV10; 150 °C in optB88-vdW. That rate is an upper bound, and the pressure can be several powers of ten off, so any etching, onset or end of growth there is unsure. In rev-vdW-DF2 at 125 to 175 °C a dose converts or removes nearly all of the main solid in the one layer within reach, so with a deeper reach it might go on. Near or below the simulated amounts of F* and N*, DFT's layers rebuild the face or react, so their saturation is unsure, and a real face may go on reacting.", "optB88-vdW": 0.0, "RPBE": 0.0}, {"member": "MoH2Cp2", "note": "Any metal from the precursor by itself grows at this compound face's rates, though it would soon cover the face, so such growth may be false. The precursor's carbon has no sink in the model's main runs, so any that stays shuts the face, and limits the growth by assumption. A lack of deposition by the precursor alone, or a window's upper end, is therefore no sign that it's stable. In the other limit, if its carbon can also become graphite with no barrier, which may be too easy, the precursor alone first goes on depositing at 450 °C in rev-vdW-DF2. Near or below the simulated amounts of Mo(Cp)*, DFT's layers rebuild the face or react, so their saturation is unsure, and a real face may go on reacting.", "rev-vdW-DF2": 0.0, "r²SCAN+rVV10": 0.0, "optB88-vdW": 0.0, "RPBE": 0.0}, {"member": "MoI4", "note": "Any metal from the precursor by itself grows at this compound face's rates, though it would soon cover the face, so such growth may be false. MoI3 leaves as fast as its vapour pressure in the model allows at 425 °C in r²SCAN+rVV10. That rate is an upper bound, and the pressure can be several powers of ten off, so any etching, onset or end of growth there is unsure. In rev-vdW-DF2 MoI4's dose is over 10,000 times its vapour pressure at 50 to 75 °C, so it would probably just condense there. The model doesn't let it, so any growth there may be false. In rev-vdW-DF2 at 175 to 200 °C a dose converts or removes nearly all of the main solid in the one layer within reach, so with a deeper reach it might go on. Near or below the simulated amounts of I* and N*, DFT's layers rebuild the face or react, so their saturation is unsure, and a real face may go on reacting.", "rev-vdW-DF2": 0.0, "r²SCAN+rVV10": 0.0, "optB88-vdW": 0.0, "RPBE": 0.0}, {"member": "MoO2Br2", "note": "MoOBr3 or SiO leaves as fast as its vapour pressure in the model allows at 550 to 650 °C in rev-vdW-DF2; 75 and 550 to 650 °C in optB88-vdW. That rate is an upper bound, and the pressure can be several powers of ten off, so any etching, onset or end of growth there is unsure. Near or below the simulated amounts of O*, DFT's layers rebuild the face or react, so their saturation is unsure, and a real face may go on reacting.", "rev-vdW-DF2": 0.0, "r²SCAN+rVV10": 0.0, "optB88-vdW": 0.0, "RPBE": 0.0}, {"member": "MoO2Cl2", "note": "SiO leaves as fast as its vapour pressure in the model allows at 550 to 650 °C in rev-vdW-DF2; 550 to 650 °C in optB88-vdW. That rate is an upper bound, and the pressure can be several powers of ten off, so any etching, onset or end of growth there is unsure. Near or below the simulated amounts of O*, DFT's layers rebuild the face or react, so their saturation is unsure, and a real face may go on reacting.", "rev-vdW-DF2": 0.0, "r²SCAN+rVV10": 0.0, "optB88-vdW": 0.0, "RPBE": 0.0}, {"member": "MoOCl4", "note": "SiO leaves as fast as its vapour pressure in the model allows at 550 to 650 °C in rev-vdW-DF2; 550 to 650 °C in optB88-vdW. That rate is an upper bound, and the pressure can be several powers of ten off, so any etching, onset or end of growth there is unsure. In rev-vdW-DF2 at 175 to 400 °C a dose converts or removes nearly all of the main solid in the one layer within reach, so with a deeper reach it might go on. Near or below the simulated amounts of Cl* and O*, DFT's layers rebuild the face or react, so their saturation is unsure, and a real face may go on reacting.", "rev-vdW-DF2": 0.0, "r²SCAN+rVV10": 0.0, "optB88-vdW": 0.0, "RPBE": 0.0}]}]}